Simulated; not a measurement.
{"material": "F-43m GaSb(110) on I-42d ZnSnSb₂(110)", "family": "junctions of semiconductors and insulators", "design": {"substrate": "ZnSnSb2", "film": "GaSb", "fit": 1}, "method": "One abrupt interface between two stoichiometric slabs in vacuum, at 0 K, with the film strained to the substrate. Indices are on the axes of each space group's standard setting. Each crystal was relaxed beforehand in r²SCAN+rVV10 in VASP. The learned potential PET-MAD ranked its faces and endings, and with D3 chose the arrangement, and but for magnetic metals and some other magnets set the film's thinning and inner displacements and each slab's far face, which DFT holds as they are. r²SCAN+rVV10 in our DFT code (PAW, 480 eV, dipole correction) relaxed up to 6 Å on each side of the interface, and the same atoms of each slab alone, for up to three pairs of endings. The values are those of the pair with the highest work of separation less the cost of its two cuts, which is the potential's less what the bare slabs gain in DFT. Band edges are those of the unstrained bulk crystals in HSE06, plus any spin–orbit shift from r²SCAN in VASP, lined up by the atoms' potentials in each slab's middle, and followed to the interface along any field there.", "check_against_measurements": {"summary": "The valence offsets were compared with published measurements on 103 pairs, whatever face was measured, and the conduction offsets on 40, many of them derived from measured gaps. They were 0.91 and 0.93 eV off (root mean square). Half of the valence offsets were within 0.38 eV, but 19 missed by over 1 eV, and the worst by 3.9 eV. Sorted afterwards, those with a face that is said to be made neutral by a partly filled plane, or with a warning of a field, did no better than predicting no change, and those with a gap of over 6 eV were about 1.2 eV off. The work and the dipole are unchecked. About a fifth of the library was added after this comparison: most of its magnets, ordered alloys and semimetals, every crystal of over 24 atoms, and those with Pr, Nd or a noble gas.", "properties": {"valence offset": {"bar": "missed, with a mean error in a change of 0.92 eV, against a bar of 0.35 and 1.76 for predicting no change", "least_change_taken_as_resolved": "0.95 eV"}, "conduction offset": {"bar": "missed, with a mean error in a change of 0.70 eV, against a bar of 0.35 and 1.42 for predicting no change", "least_change_taken_as_resolved": "0.95 eV"}}}, "known_limit": "Our DFT code often warns that a k-mesh, which is shifted off Γ, lacks the crystal's symmetry. For 107 bulk crystals with that warning, the HSE06 gaps were within 0.1 eV of VASP's. Its effect on the slabs is untested.", "warnings": ["Nothing tests how far the two crystals would react in time, or whether this interface could be grown. Other faces, endings or oxygen contents can give very different values."], "caution": "Some of these results are doubtful; see the notes after them.", "substrate": {"formula": "ZnSnSb2", "space_group": "I-42d", "lattice_lengths_A": [6.287, 6.287, 12.616], "face": "(110)", "cells_in_the_ending": 1, "outer_planes_before_relaxing": "ZnSnSb₂, ZnSnSb₂ at 2.3 Å", "on_the_relaxed_bare_face": "each element's outermost atom lies at a depth of 0.0 Å for Sb, 0.8 Å for Sn and 0.8 Å for Zn", "hse06_gap_eV": 0.36, "r2scan_rvv10_gap_without_spin_orbit_coupling_eV": 0.23, "spin_orbit_coupling_included": true, "bare_ionisation_energy_eV": 4.61, "bare_electron_affinity_eV": 4.25}, "film": {"formula": "GaSb", "space_group": "F-43m", "lattice_lengths_A": [6.11, 6.11, 6.11], "face": "(110)", "cells_in_the_ending": 1, "outer_planes_before_relaxing": "GaSb, GaSb at 2.2 Å", "on_the_relaxed_bare_face": "each element's outermost atom lies at a depth of 0.0 Å for Sb and 0.7 Å for Ga", "note": "The lattice lengths are the unstrained crystal's, and the bare levels the strained film's.", "hse06_gap_eV": 0.61, "r2scan_rvv10_gap_without_spin_orbit_coupling_eV": 0.49, "spin_orbit_coupling_included": true, "bare_ionisation_energy_eV": 4.66, "bare_electron_affinity_eV": 4.04}, "fit": "2 cells of GaSb(110) on 1 of ZnSnSb₂(110), with [1-1-2] along [1-11], in 56.1 Å² and 84 atoms; the film is strained by +3.2% and +2.9% in the plane and −1.5% along its normal", "values": {"valence_offset_eV": -0.06, "conduction_offset_eV": 0.19, "work_of_separation_J_per_m2": 1.31, "shortest_distance_across_A": 2.62, "interface_dipole_eV": -0.01, "alignment": "between types I and II, as the two valence edges are nearly level"}, "standard_errors": {}, "definitions": {"valence_offset_eV": "The film's valence edge less the substrate's.", "conduction_offset_eV": "The film's conduction edge less the substrate's.", "work_of_separation_J_per_m2": "The energy to part the interface into two relaxed slabs, with the film still strained.", "shortest_distance_across_A": "The shortest distance between an atom of the substrate and one of the film.", "interface_dipole_eV": "How far joining raises the film's levels against the substrate's, from where a common vacuum level puts them."}, "search": ["the learned potential PET-MAD, with D3's dispersion, relaxed 32 placings, and has a work of separation of 1.32 J/m² for this one", "ZnSnSb₂ ends, before relaxing and in one cell of its face, in ZnSnSb₂, ZnSnSb₂ at 2.3 Å", "GaSb ends, before relaxing and in one cell of its face, in GaSb, GaSb at 2.2 Å"], "other_endings": [], "bonding": "shortest distance across 2.62 Å (Sb–Zn, the film's atom first); contacts within 1.17 times their covalent radii and 0.7 Å of both atoms' shortest: Sb–Zn 1.8 per nm² at 2.62 Å, Ga–Sb 3.6 per nm² at 2.64–2.67 Å, Sb–Sn 1.8 per nm² at 2.84 Å", "structure": {"cell_A": [[7.717, 0.0, 0.0], [-2.595, 7.268, 0.0], [0.0, 0.0, 57.6]], "symbols": "Sb Zn Sn Sb Sb Zn Sn Sb Sb Zn Sn Sb Sb Zn Sn Sb Sb Zn Sn Sb Sb Zn Sn Sb Sb Zn Sn Sb Sb Zn Sn Sb Sb Zn Sn Sb Sb Zn Sn Sb Ga Sb Ga Sb Ga Sb Ga Sb Ga Sb Ga Sb Ga Sb Ga Sb Ga Sb Ga Sb Ga Sb Ga Sb Ga Sb Ga Sb Ga Sb Ga Sb Ga Sb Ga Sb Ga Sb Ga Sb Ga Sb Ga Sb", "substrate_atoms": 40, "positions_from_the_learned_potential_A": [[3.66, 2.76, 6.91], [3.43, 0.21, 7.67], [6.1, 3.93, 7.66], [-1.46, 6.55, 6.86], [2.65, 6.46, 9.25], [-2.51, 7.2, 9.21], [2.55, 3.64, 9.35], [-0.06, 2.57, 9.51], [-1.38, 6.27, 11.44], [-1.3, 3.63, 11.58], [3.86, 0.0, 11.58], [3.92, 2.82, 11.7], [0.06, 2.82, 13.68], [2.56, 3.63, 13.8], [0.0, 0.0, 13.8], [2.48, 6.26, 13.92], [3.78, 2.63, 15.91], [1.26, 7.27, 16.03], [-1.3, 3.63, 16.03], [-1.24, 6.46, 16.14], [2.62, 6.46, 18.13], [0.0, 0.0, 18.25], [2.56, 3.63, 18.25], [-0.08, 2.63, 18.37], [-1.37, 6.26, 20.35], [-1.3, 3.63, 20.47], [3.86, 0.0, 20.47], [3.92, 2.82, 20.59], [0.06, 2.82, 22.56], [2.56, 3.64, 22.68], [5.12, 7.27, 22.68], [2.48, 6.26, 22.81], [3.78, 2.62, 24.77], [1.28, 7.25, 24.92], [6.41, 3.65, 24.88], [-1.24, 6.47, 25.02], [2.58, 6.49, 27.06], [5.1, 7.18, 27.14], [2.59, 3.68, 27.09], [-0.04, 2.58, 27.18], [6.09, 3.84, 49.99], [-1.38, 6.39, 50.74], [-2.53, 7.22, 48.47], [2.65, 6.29, 48.38], [1.3, 7.24, 46.27], [-1.25, 6.31, 46.28], [-2.55, 7.23, 44.14], [0.06, 2.67, 44.14], [1.31, 7.23, 42.02], [-1.23, 6.3, 42.02], [-2.55, 7.23, 39.89], [0.06, 2.67, 39.89], [1.31, 7.23, 37.76], [-1.23, 6.3, 37.76], [-2.55, 7.23, 35.63], [0.06, 2.67, 35.63], [1.3, 7.23, 33.51], [-1.23, 6.3, 33.51], [-2.54, 7.22, 31.38], [0.06, 2.66, 31.39], [1.28, 7.18, 29.26], [-1.27, 6.34, 29.22], [3.53, 0.21, 49.99], [3.77, 2.76, 50.74], [2.63, 3.58, 48.47], [0.09, 2.65, 48.38], [-1.26, 3.6, 46.27], [3.91, 2.68, 46.28], [2.61, 3.6, 44.14], [2.62, 6.3, 44.14], [-1.25, 3.6, 42.02], [3.92, 2.67, 42.02], [2.61, 3.6, 39.89], [2.62, 6.3, 39.89], [-1.25, 3.6, 37.76], [3.92, 2.67, 37.76], [2.61, 3.6, 35.63], [2.62, 6.3, 35.63], [-1.25, 3.6, 33.51], [3.92, 2.67, 33.51], [2.59, 3.62, 31.41], [2.63, 6.31, 31.39], [-1.25, 3.68, 29.3], [3.96, 2.64, 29.34]], "relaxed_positions_A": [[3.66, 2.76, 6.91], [3.43, 0.21, 7.67], [6.1, 3.93, 7.66], [-1.46, 6.55, 6.86], [2.65, 6.46, 9.25], [-2.51, 7.2, 9.21], [2.55, 3.64, 9.35], [-0.06, 2.57, 9.51], [-1.38, 6.27, 11.44], [-1.3, 3.63, 11.58], [3.86, 0.0, 11.58], [3.92, 2.82, 11.7], [0.06, 2.82, 13.68], [2.56, 3.63, 13.8], [0.0, 0.0, 13.8], [2.48, 6.26, 13.92], [3.78, 2.63, 15.91], [1.26, 7.27, 16.03], [-1.3, 3.63, 16.03], [-1.24, 6.46, 16.14], [2.62, 6.46, 18.13], [0.0, 0.0, 18.25], [2.56, 3.63, 18.25], [-0.08, 2.63, 18.37], [-1.37, 6.26, 20.35], [-1.3, 3.63, 20.47], [3.86, 0.0, 20.47], [3.92, 2.82, 20.59], [0.06, 2.81, 22.56], [2.56, 3.65, 22.68], [5.12, 7.25, 22.68], [2.48, 6.28, 22.81], [3.78, 2.63, 24.77], [1.28, 7.25, 24.93], [6.41, 3.64, 24.89], [-1.24, 6.46, 25.02], [2.56, 6.49, 27.07], [5.1, 7.17, 27.14], [2.59, 3.68, 27.1], [-0.04, 2.58, 27.19], [6.09, 3.85, 50.0], [-1.38, 6.4, 50.74], [-2.53, 7.22, 48.48], [2.65, 6.29, 48.39], [1.3, 7.24, 46.28], [-1.25, 6.32, 46.29], [-2.55, 7.23, 44.15], [0.06, 2.67, 44.15], [1.31, 7.23, 42.02], [-1.24, 6.3, 42.02], [-2.55, 7.23, 39.9], [0.06, 2.67, 39.9], [1.31, 7.23, 37.77], [-1.24, 6.3, 37.77], [-2.55, 7.23, 35.64], [0.06, 2.67, 35.64], [1.31, 7.22, 33.52], [-1.24, 6.31, 33.52], [-2.53, 7.21, 31.39], [0.06, 2.66, 31.39], [1.28, 7.17, 29.27], [-1.27, 6.35, 29.23], [3.53, 0.21, 50.0], [3.77, 2.76, 50.74], [2.63, 3.59, 48.48], [0.09, 2.65, 48.39], [-1.26, 3.61, 46.28], [3.91, 2.68, 46.29], [2.6, 3.6, 44.15], [2.62, 6.3, 44.15], [-1.25, 3.6, 42.02], [3.92, 2.67, 42.02], [2.6, 3.6, 39.9], [2.62, 6.3, 39.9], [-1.25, 3.6, 37.77], [3.92, 2.67, 37.77], [2.6, 3.6, 35.64], [2.62, 6.3, 35.64], [-1.25, 3.6, 33.52], [3.92, 2.67, 33.52], [2.59, 3.61, 31.42], [2.63, 6.31, 31.39], [-1.25, 3.68, 29.31], [3.96, 2.63, 29.35]], "largest_force_eV_per_A": 0.014}, "notes_on_the_results": {"warnings": ["r²SCAN all but closes ZnSnSb₂'s gap, so its edges are less sure."]}, "run_times": ["structure search with the learned potential PET-MAD and D3 (84 atoms): 142 s on 16 vCPUs (AMD EPYC).", "r²SCAN+rVV10 potentials and edges of a bulk crystal in our DFT code, 2 runs (2 to 8 atoms): 4 to 10 s each on 16 vCPUs (AMD EPYC).", "HSE06 band edges of a bulk crystal in our DFT code, 2 runs (2 to 8 atoms): 8 to 34 s each on 16 vCPUs (AMD EPYC, Intel Xeon).", "r²SCAN+rVV10 relaxation of a slab in our DFT code, 3 runs (40 to 84 atoms): 30 to 75 s each on 16 vCPUs (AMD EPYC).", "r²SCAN+rVV10 single point of a slab in our DFT code, 3 runs (40 to 84 atoms): 27 to 213 s each on 16 vCPUs (AMD EPYC)."]}